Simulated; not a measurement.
{"subject": "Segregation of Si to the Σ11 (332)[1-10] symmetric tilt boundary of Mo (bcc)", "series": ["Guests at the Σ11 (332)[1-10] symmetric tilt boundary of Mo (bcc), in which the guest changes", "Si at the grain boundaries of Mo (bcc), in which the boundary changes", "Si at the Σ11 (332)[1-10] symmetric tilt boundary of bcc metals, in which the host changes"], "method": "Plane-wave PAW r²SCAN, at a cutoff of 450 eV, with no spin–orbit coupling, zero-point energy or entropy. The periodic cell has 152 sites and one guest for every 0.93 nm² of the boundary, 10.3 Å from its images. Its size is fixed, and its second boundary, whose atoms are held, is 13.0 Å away. The learned potential PET-MAD proposed forms at the boundary from 54 starts. r²SCAN relaxed 7 of those forms, mostly the likeliest to be lowest. The perfect crystal, in a cell of 128 sites, was searched likewise. The starts had the guest both on sites and in holes, and an atom that it replaces goes to the perfect crystal. A guest beside a vacancy wasn't tried, and a large one may lie lower there. Relaxations ran to 0.015 eV/Å, looser than the program's default, on 4 k-points with a Gaussian smearing of 0.25 eV. Each energy is a single point on 24 k-points, at a smearing of 0.15 eV, with a search for lower electronic states, extrapolated to no smearing. In those the program solves a few k-points and interpolates to the rest, which isn't its default, and the search's trials take a coarser mesh. The other cells' meshes are about as dense. The other methods are such single points on r²SCAN's lowest structures, scaled to their own volume of Mo: PBEsol (300 eV, lengths × 0.9932) and RPBE (300 eV, lengths × 1.008). Neighbours are an element's atoms up to 1.25 times as far as its nearest. A segregation energy is a form's energy less that of the guest's lowest form in the perfect crystal, so a negative one means that the boundary binds it. Whether the guest would dissolve or precipitate isn't tested.", "known_errors": "In our tests on 14 cases in metals, twice the area moved the lowest segregation energy by 0.04 eV on average (6% of the mean size, and at most 0.20 eV), and the change in the work of separation by 0.05 eV on average (5% of the mean size, and at most 0.39 eV). Harder searches on other potentials found a form over 0.05 eV lower, in the bulk or at the boundary, in none of 40 random cases, and on the faces in 1 of 40.", "lab_check": "This sort missed its lab check, of segregation energies in metals. Differences between guests' enthalpies in one metal were off by 0.43 eV, or 139% of their measured size. The median of three of our higher-energy boundaries stood for a polycrystal. Ours is the lowest site's energy at 0 K, while a measurement is made hot, and averages over many sites.", "clean_boundary": {"method": "r²SCAN", "crystal": "bcc", "sigma": 11, "disorientation_deg": 50.48, "energy_J_m2": 1.934, "excess_volume_A": 0.22, "work_of_separation_J_m2": 4.58, "roomiest_hole_radius_A": 2.0, "roomiest_hole_radius_in_the_bulk_A": 1.76, "repeat_in_coincidence_cells": 1, "found_by": "A search of 5,443 trials on interatomic potentials, ranked by the learned PET-MAD, varied the grains' slide, the boundary's number of atoms and its repeat, at the crystal's composition. r²SCAN relaxed the lowest candidates, and this is the lowest of those that ended soundly, or the simplest that ties with it. Another form lies within 3% of its energy."}, "in_the_perfect_crystal": [{"form": "in place of Mo", "r²SCAN": {"site_without_the_guest": {"neighbours": "14 Mo at a mean 2.91 Å", "Voronoi_volume_A3": 15.6}, "guest_to_neighbours_A": {"Mo": [2.74, 2.74, 2.74, 2.74, 2.74, 2.74, 2.74, 2.74, 3.11, 3.11, 3.11, 3.11, 3.11, 3.11]}, "guest_Voronoi_volume_A3": 15.6, "largest_move_of_the_host_A": 0.04, "guest_Bader_charge_e": -0.56}}], "at_the_boundary": [{"form": "in place of Mo, 0.7 Å from the plane", "such_places_per_nm2": 8.59, "r²SCAN": {"site_without_the_guest": {"neighbours": "12 Mo at a mean 2.84 Å", "Voronoi_volume_A3": 15.6}, "guest_to_neighbours_A": {"Mo": [2.5, 2.55, 2.59, 2.69, 2.69, 2.73, 2.89, 2.89, 2.92, 2.92, 3.06]}, "guest_Voronoi_volume_A3": 15.0, "largest_move_of_the_host_A": 0.13, "guest_Bader_charge_e": -0.65, "segregation_energy_eV": -0.68}}, {"form": "in place of Mo, 1.9 Å from the plane", "such_places_per_nm2": 8.59, "r²SCAN": {"site_without_the_guest": {"neighbours": "12 Mo at a mean 2.83 Å", "Voronoi_volume_A3": 15.5}, "guest_to_neighbours_A": {"Mo": [2.51, 2.57, 2.57, 2.7, 2.7, 2.77, 2.88, 2.88, 2.96, 2.98, 2.99]}, "guest_Voronoi_volume_A3": 15.3, "largest_move_of_the_host_A": 0.51, "guest_Bader_charge_e": -0.62, "segregation_energy_eV": -0.51}}, {"form": "in place of Mo, 2.5 Å from the plane", "such_places_per_nm2": 8.59, "r²SCAN": {"site_without_the_guest": {"neighbours": "13 Mo at a mean 2.91 Å", "Voronoi_volume_A3": 16.5}, "guest_to_neighbours_A": {"Mo": [2.72, 2.73, 2.74, 2.74, 2.75, 2.76, 2.76, 2.87, 2.87, 3.13, 3.17, 3.18, 3.24]}, "guest_Voronoi_volume_A3": 16.3, "largest_move_of_the_host_A": 0.12, "guest_Bader_charge_e": -0.53, "segregation_energy_eV": -0.06}}, {"form": "interstitial, 0.8 Å from the plane", "such_places_per_nm2": 8.59, "r²SCAN": {"nearest_site_of_the_clean_cell_A": 1.8, "guest_to_neighbours_A": {"Mo": [2.29, 2.34, 2.45, 2.64, 2.64, 2.68, 2.68, 2.72, 2.72]}, "guest_Voronoi_volume_A3": 13.3, "largest_move_of_the_host_A": 0.78, "guest_Bader_charge_e": -0.39, "segregation_energy_eV": -0.01}}, {"form": "in place of Mo, 1.0 Å from the plane (the roomiest site)", "such_places_per_nm2": 8.59, "r²SCAN": {"site_without_the_guest": {"neighbours": "13 Mo at a mean 2.99 Å", "Voronoi_volume_A3": 17.8}, "guest_to_neighbours_A": {"Mo": [2.68, 2.68, 2.69, 2.69, 2.71, 2.81, 2.95, 2.96, 3.0, 3.19, 3.19, 3.2]}, "guest_Voronoi_volume_A3": 17.1, "largest_move_of_the_host_A": 0.14, "guest_Bader_charge_e": -0.56, "segregation_energy_eV": 0.05}}, {"form": "in place of Mo, 3.8 Å from the plane", "such_places_per_nm2": 8.59, "r²SCAN": {"site_without_the_guest": {"neighbours": "14 Mo at a mean 2.91 Å", "Voronoi_volume_A3": 15.8}, "guest_to_neighbours_A": {"Mo": [2.71, 2.72, 2.72, 2.75, 2.75, 2.77, 2.79, 2.84, 2.95, 2.95, 3.1, 3.15, 3.16, 3.16]}, "guest_Voronoi_volume_A3": 15.7, "largest_move_of_the_host_A": 0.11, "guest_Bader_charge_e": -0.56, "segregation_energy_eV": 0.06}}, {"form": "in place of Mo, 3.1 Å from the plane (the tightest site)", "such_places_per_nm2": 8.59, "r²SCAN": {"site_without_the_guest": {"neighbours": "12 Mo at a mean 2.85 Å", "Voronoi_volume_A3": 15.3}, "guest_to_neighbours_A": {"Mo": [2.6, 2.64, 2.7, 2.73, 2.73, 2.73, 2.76, 2.76, 3.02, 3.02, 3.07, 3.11]}, "guest_Voronoi_volume_A3": 15.2, "largest_move_of_the_host_A": 0.06, "guest_Bader_charge_e": -0.51, "segregation_energy_eV": 0.14}}], "lowest_form": {"segregation_energy_eV": {"r²SCAN": -0.68, "PBEsol": -0.51, "RPBE": -0.57}, "agreement": "The methods agree on the sign. In r²SCAN, PBEsol and RPBE the boundary binds the guest. They span 0.17 eV, or 25% of the largest."}, "cohesion": {"method": "The cell is parted at the weakest cut that was found for the clean boundary (others may be as weak) by 13 Å of vacuum, with a dipole correction, and relaxed. The change in the work of separation is the guest's energy on the faces less that in its lowest form at the boundary (Rice and Wang's measure), so a positive one strengthens it and a negative one embrittles it. This is ideal brittle parting, with no plasticity, and it matters only as far as the guest gathers there. r²SCAN relaxed 2 of the potential's forms on the faces. Some places that would also draw an added Mo atom out of the perfect crystal aren't counted for an added guest.", "lab_check": "This sort passed its lab check, of the sign of a guest's effect on cohesion in metals. Most of those measurements are loose, and the size of the change is unchecked.", "with_the_guest_in_its_lowest_form_on_or_just_under_either_face": {"form": "in place of Mo, in the outermost plane of a face", "r²SCAN": {"site_without_the_guest": {"neighbours": "7 Mo at a mean 2.78 Å"}, "guest_to_neighbours_A": {"Mo": [2.51, 2.66, 2.67, 2.67, 2.87, 2.87, 2.93]}, "largest_move_of_the_host_A": 0.12, "guest_Bader_charge_e": -0.57, "change_in_work_function_eV": 0.14, "segregation_energy_eV": -1.35}, "change_in_work_of_separation_eV_per_guest": {"r²SCAN": -0.66, "PBEsol": -0.76, "RPBE": -0.68}, "at_this_coverage": {"r²SCAN": {"J_m2": -0.11, "percent_of_the_clean_work": -2.5}}, "agreement": "The methods agree on the sign. In r²SCAN, PBEsol and RPBE it lowers the work of separation of the boundary. They span 0.10 eV, or 13% of the largest."}, "with_the_guest_left_where_that_cut_finds_it": "the same form"}, "structure": {"about": "The lowest form at the boundary, relaxed in r²SCAN, in Å, from the guest outwards. The boundary is normal to z.", "cell": [[8.912, 5.225, 0.0], [-8.912, 5.225, 0.0], [0.0, 0.0, 25.967]], "atoms": "Si 0.00 0.00 0.00; Mo 0.00 0.44 2.47; Mo 0.00 0.63 -2.47; Mo -0.01 -2.27 -1.24; Mo 2.23 1.49 -0.19; Mo -2.24 1.48 -0.19; Mo 0.00 -2.40 1.29; Mo 2.19 -0.79 -1.72; Mo -2.19 -0.78 -1.72; Mo 2.22 -0.99 1.62; Mo -2.22 -0.99 1.61; Mo -0.01 2.78 1.28; Mo 0.00 2.99 -1.21; Mo 0.00 -1.74 -3.84; Mo 2.22 1.85 3.10; Mo -2.23 1.85 3.10; Mo -0.01 -1.92 3.80; Mo 2.24 -3.68 -0.28; Mo -2.24 -3.68 -0.28; Mo 2.23 2.05 -3.10; Mo -2.23 2.05 -3.10; Mo 4.47 0.14 0.01; Mo -4.48 0.13 0.01; Mo 2.21 -0.51 4.43; Mo 2.23 -3.18 -3.12; Mo -2.22 -0.51 4.43; Mo -2.24 -3.18 -3.12; Mo 2.22 -0.32 -4.46; Mo -2.23 -0.32 -4.46; Mo 0.00 3.29 3.79; Mo 0.00 -5.07 0.01; Mo 2.22 -3.37 3.11; Mo -2.23 -3.37 3.11; Mo 4.45 0.63 -2.48; Mo 4.46 -2.24 -1.22; Mo 4.46 0.44 2.52; Mo -4.46 -2.24 -1.22; Mo -4.46 0.63 -2.48; Mo -4.47 0.43 2.52; Mo 0.00 3.47 -3.82; Mo 0.00 0.92 5.14; Mo 4.44 -2.43 1.31; Mo 0.00 -4.61 -2.49; Mo -4.45 -2.43 1.31; Mo 0.00 1.11 -5.14; Mo 0.00 -4.79 2.51; Mo 4.44 -1.74 -3.81; Mo -4.45 -1.74 -3.81; Mo 4.44 -1.92 3.80; Mo -4.45 -1.92 3.80; Mo 0.00 -4.12 -5.15; Mo -0.01 -1.26 -6.49; Mo 2.22 2.33 5.80; Mo -0.01 -1.46 6.47; Mo -2.23 2.33 5.80; Mo 0.00 -4.31 5.14; Mo 2.22 2.54 -5.82; Mo -2.23 2.54 -5.82; Mo 2.22 -2.68 -5.82; Mo -2.23 -2.68 -5.82; Mo 2.22 -2.89 5.79; Mo -2.23 -2.89 5.80; Mo 4.45 0.92 5.15; Mo -4.46 0.92 5.15; Mo 4.45 1.11 -5.15; Mo -4.46 1.11 -5.15; Mo 6.68 -1.02 1.65; Mo 6.68 -0.82 -1.78; Mo -6.69 -0.82 -1.78; Mo -6.69 -1.02 1.65; Mo 2.22 -0.04 7.14; Mo -0.01 3.76 6.47; Mo -2.23 -0.04 7.14; Mo 2.22 0.18 -7.17; Mo -2.23 0.18 -7.17; Mo -0.01 3.96 -6.49; Mo -0.01 1.38 7.82; Mo 4.45 -1.25 -6.49; Mo -4.46 -1.26 -6.49; Mo 4.45 -1.46 6.47; Mo -0.01 1.60 -7.83; Mo -4.46 -1.46 6.48; Mo 6.68 -0.52 4.44; Mo 6.68 -0.32 -4.47; Mo -6.69 -0.52 4.44; Mo -6.69 -0.32 -4.47; Mo -0.01 -3.63 -7.82; Mo -0.01 -3.84 7.82; Mo 2.22 -2.19 -8.53; Mo -2.24 -2.19 -8.53; Mo 4.45 1.39 7.82; Mo 2.22 -2.41 8.50; Mo -4.46 1.39 7.82; Mo -2.23 -2.41 8.50; Mo 4.45 1.60 -7.82; Mo -4.46 1.60 -7.82; Mo -0.01 -0.78 -9.17; Mo -0.01 -0.99 9.15; Mo 2.22 2.81 8.50; Mo -2.23 2.81 8.50; Mo 2.22 3.03 -8.53; Mo -2.24 3.03 -8.53; Mo 6.68 -0.04 7.15; Mo -6.69 -0.04 7.15; Mo 6.68 0.17 -7.17; Mo -6.69 0.17 -7.17; Mo -0.01 4.23 9.15; Mo 2.22 0.44 9.86; Mo -2.23 0.44 9.86; Mo 2.22 0.66 -9.87; Mo -2.24 0.67 -9.87; Mo -0.01 4.45 -9.17; Mo 4.45 -0.78 -9.17; Mo 4.45 -0.99 9.15; Mo -4.46 -0.78 -9.17; Mo -4.46 -0.99 9.15; Mo -0.01 1.84 10.49; Mo -0.01 2.10 -10.45; Mo -0.01 -3.12 -10.45; Mo -0.01 -3.38 10.49; Mo 4.45 1.84 10.50; Mo 4.45 2.10 -10.45; Mo -4.46 1.84 10.50; Mo -4.46 2.10 -10.45; Mo 2.22 -1.93 11.19; Mo -2.24 -1.94 11.19; Mo -0.01 -0.26 -11.67; Mo 2.22 -1.67 -11.36; Mo -2.24 -1.67 -11.36; Mo -0.01 -0.51 11.78; Mo 2.22 3.29 11.19; Mo -2.24 3.29 11.19; Mo 6.68 0.44 9.86; Mo -6.69 0.44 9.86; Mo 6.68 0.67 -9.86; Mo -6.69 0.67 -9.86; Mo 2.22 3.55 -11.36; Mo -2.24 3.55 -11.36; Mo 4.45 -0.26 -11.67; Mo -4.46 -0.26 -11.67; Mo 4.45 -0.51 11.78; Mo -4.46 -0.51 11.78; Mo -0.01 4.96 -11.67; Mo -0.01 4.71 11.78; Mo 2.22 0.94 12.69; Mo -2.24 0.94 12.69; Mo -0.01 2.35 -12.97; Mo -0.01 -2.87 -12.97; Mo 4.45 2.35 -12.97; Mo -4.46 2.35 -12.97; Mo 6.68 0.94 12.69; Mo -6.69 0.94 12.69"}, "run_times": ["relaxations with the learned potential PET-MAD, which propose the guest's sites, 3 runs (128 to 152 atoms): 60 to 441 s each on 16 vCPUs (AMD EPYC, Intel Xeon).", "r²SCAN relaxation, 15 runs (128 to 153 atoms): 150 to 1,225 s each on 8 vCPUs (AMD EPYC, Intel Xeon).", "r²SCAN single point, with a search for lower electronic states, in the DFT code, 5 runs (128 to 153 atoms): 340 to 1,532 s each on 16 vCPUs (AMD EPYC).", "r²SCAN single point, with a search for lower electronic states, in the DFT code, 7 runs (128 to 152 atoms): 38 to 59 s each on one H200.", "PBEsol stresses of the perfect crystal, for its lattice, in the DFT code (1 atoms): 5 s on 16 vCPUs (AMD EPYC).", "PBEsol single point, with a search for lower electronic states, in the DFT code, 5 runs (128 to 152 atoms): 20 to 30 s each on one H200.", "PBEsol single point, with a search for lower electronic states, in the DFT code (128 atoms): 144 s on 16 vCPUs (AMD EPYC).", "RPBE stresses of the perfect crystal, for its lattice, in the DFT code (1 atoms): 4 s on 16 vCPUs (AMD EPYC).", "RPBE single point, with a search for lower electronic states, in the DFT code, 5 runs (128 to 152 atoms): 19 to 33 s each on one H200.", "RPBE single point, with a search for lower electronic states, in the DFT code (128 atoms): 100 s on 16 vCPUs (AMD EPYC).", "r²SCAN relaxation, 4 runs (152 atoms): 16 to 21 s each on one H200."]}